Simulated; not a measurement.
{"formula": "CmB3O6", "space_group": "C2/c", "property": "orbital make-up of the electronic states", "method": {"name": "r²SCAN, with Löwdin's projections of the states", "program": "our DFT code", "known_error": "In our tests on 61 crystals, our DFT code and VASP agreed within 0.05 eV on a centre and 1 point on a share nine times in ten, but another choice of orbitals often changes a share by 10 to 60% of itself, and typically moves a centre by 0.1 eV, or by 0.3 for an early metal's d and 0.7 for a metal's p."}, "notes": ["Our DFT code projects the states on free atoms' orbitals, made orthogonal by Löwdin's method, and our own script averages over energy, so counts and shares are approximate.", "A shell's centre is the mean energy of the middle 80% of its filled states, over all its element's atoms, and its marks are the means around their 10% and 90% points. Its count includes its share of the bonds, so a formally empty shell has one too.", "What a shell has below the lowest energy that is counted, as in the 2s bands of N, O and F, is left out, so its count can be short.", "Energies are from the valence-band top, and states are counted down to −12 eV. A shell may have gaps between its marks, so its centre is a mean and needn't be a level. Weight in a distant band can pull a mark far out, and the centre too.", "In reality the 5f states of Cm are much changed by spin–orbit coupling and by correlation, which are left out, so their figures are only a rough guide.", "The shares of the highest filled and the lowest empty state are means over any states that are degenerate with them. Those within 0.3 eV can differ, since a flatter band nearby can outweigh that state.", "The rest of the states lies in shells that aren't named, such as most elements' outer s, or in no orbital, as between the atoms. Most metals' empty p shells aren't projected on, so their neighbours' counts and shares take in part of that weight.", "The d shell of Cm is wide enough to take in part of the neighbours' states, so its weight in the filled states can be too high.", "The remaining notes are on the crystal's structure and ground state.", "Nearly all the compounds of Cm from which the hull is built are copies of like elements' compounds, so a missing competing phase is likelier than usual.", "The gap in r²SCAN is typically 20 to 30% too narrow, by our tests.", "With spin–orbit coupling a gap in r²SCAN is usually too narrow, so it needn't be nearer the real one than the gap without.", "r²SCAN can choose the wrong magnetic order, or give one to a crystal that really has none."], "caution": "The crystal's structure or ground state is in some doubt; see the notes after the results.", "values": {"filled_shells": {"Cm 6d": {"electrons_per_atom": 1.1, "centre_eV": -3.61, "lower_mark_eV": -6.3, "upper_mark_eV": -1.3}, "Cm 5f": {"electrons_per_atom": 7.1, "centre_eV": -0.7, "lower_mark_eV": -1.9, "upper_mark_eV": -0.3}, "B 2p": {"electrons_per_atom": 1.1, "centre_eV": -5.9, "lower_mark_eV": -8.8, "upper_mark_eV": -2.9}, "O 2p": {"electrons_per_atom": 4.9, "centre_eV": -3.67, "lower_mark_eV": -7.8, "upper_mark_eV": -1.2}}, "shares_within_0.3_eV_of_the_valence_band_top_percent": {"Cm 5f": 61, "O 2p": 36, "Cm 6d": 1, "the rest": 1}, "shares_within_0.3_eV_of_the_conduction_band_bottom_percent": {"Cm 5f": 96, "O 2p": 1, "Cm 6d": 1, "B 2p": 1, "the rest": 1}, "shares_of_the_highest_filled_state_percent": {"O 2p": 52, "Cm 5f": 46, "Cm 6d": 1, "the rest": 1}, "shares_of_the_lowest_empty_state_percent": {"Cm 5f": 97, "Cm 6d": 1, "O 2p": 1, "B 2p": 1, "the rest": 1}}, "structure": {"cell": {"a": 9.788, "b": 8.096, "c": 6.351, "beta": 126.61}, "sites": [["Cm", "4e", 0, 0.2011, 0.25], ["B", "4e", 0, 0.7791, 0.25], ["B", "8f", 0.2256, 0.4335, 0.085], ["O", "8f", 0.1019, 0.3131, 0.9929], ["O", "8f", 0.1054, 0.112, 0.7115], ["O", "8f", 0.2005, 0.411, 0.5027]], "relaxed_in": "r²SCAN", "starting_structure": "a guess, made by putting other elements into another crystal's structure, with its cell estimated from like compounds, by learned potentials and a fit to DFT's volumes"}, "ground_state": {"method": "r²SCAN", "program": "our DFT code", "energy_above_hull_meV_per_atom": 16, "magnetic_order": "antiferromagnetic"}, "notes_on_the_results": {"notes": ["The remaining notes are on the crystal's structure and ground state.", "The crystal lies 16 meV per atom above another structure of this formula, one built by analogy with a form of NdB₃O₆, in space group Pnma."]}, "run_times": {"this_property": ["Our DFT code, r²SCAN single point with density of states (20 atoms, 5×5×5 k-mesh, 1,100-point k-mesh for the density of states, spin-polarised): 93 s on 16 vCPUs (AMD EPYC)."]}}